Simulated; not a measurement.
{"material": "amorphous Si₅₄Sr₃₁Ti₈Ta₇ oxide", "family": "silicate, aluminate and oxynitride glasses", "design": {"Al": 0, "Mg": 0, "Sr": 31, "La": 0, "Y": 0, "Sc": 0, "Ta": 7, "Ti": 8, "nitrogen": 0}, "nominal_atomic_percent": {"Si": 19.82, "Sr": 11.38, "Ti": 2.94, "Ta": 2.57, "O": 63.3}, "method": "One small cell of this glass, which a learned potential quenched from the melt. r²SCAN in the DFT code relaxed the atoms without spin, in a cell whose volume the potential had set, and HSE06 was run on the result. A gap lies between a cell's highest filled and lowest empty levels at Γ, so tail and defect states count. The formation energy is from the elements' crystals and O₂ and N₂ molecules, with no correction. The quench is many orders of magnitude faster than any real melt's, and the glass has no hydrogen or pores, so a deposited film may be denser or lighter. This composition may crystallise or unmix when it is really melted.", "check_against_measurements": "None of these values has been checked against measurements.", "atoms_in_the_cell": {"O": 50, "Si": 16, "Sr": 9, "Ta": 2, "Ti": 2}, "shows_crystalline_order": false, "formation_energy_ev_per_atom": -3.091, "r2scan_gap_ev": 3.532, "hse06_gap_ev": 4.935, "relaxation": {"converged": true, "steps": 8, "energy_change_ev": -0.178, "largest_force_left_ev_per_angstrom": 0.039}, "structure_from_the_learned_potential": {"cubic_cell_side_angstrom": 10.557, "positions_angstrom": {"O": [[8.741, 6.581, 1.233], [7.333, 2.574, 9.003], [1.707, 2.621, 9.562], [0.16, 0.295, 5.618], [2.613, 5.671, 2.036], [8.64, 10.038, 4.163], [7.361, 5.062, 2.922], [1.906, 9.932, 7.345], [4.205, 3.059, 8.482], [3.759, 8.555, 0.75], [0.458, 10.089, 3.114], [5.169, 6.985, 2.465], [4.736, 9.653, 2.838], [6.707, 8.256, 4.49], [2.313, 5.574, 5.423], [7.551, 9.81, 6.6], [3.935, 1.548, 0.092], [7.908, 9.304, 9.321], [3.336, 4.265, 10.506], [0.571, 0.385, 0.082], [8.593, 3.722, 6.874], [6.24, 0.311, 4.587], [3.693, 10.144, 5.237], [7.82, 4.217, 0.49], [9.553, 5.676, 8.776], [3.536, 2.711, 6.035], [0.063, 1.214, 8.12], [5.141, 5.466, 4.945], [6.106, 2.738, 6.7], [5.022, 4.11, 2.102], [7.873, 5.963, 5.324], [9.747, 2.654, 10.144], [4.31, 1.534, 3.377], [4.98, 6.542, 10.312], [9.952, 9.261, 7.55], [9.636, 1.865, 3.659], [10.417, 6.147, 6.119], [4.743, 0.663, 7.548], [7.538, 1.577, 0.834], [3.756, 7.947, 6.543], [4.526, 8.909, 8.91], [0.85, 7.448, 1.148], [1.41, 2.651, 2.581], [9.753, 4.16, 2.2], [6.786, 5.04, 7.964], [0.312, 4.033, 4.542], [2.726, 8.037, 3.039], [2.672, 6.934, 9.224], [8.017, 7.441, 7.517], [0.667, 6.58, 3.691]], "Si": [[8.349, 9.001, 7.797], [3.331, 2.781, 9.845], [8.486, 5.1, 1.746], [4.66, 0.167, 4.11], [4.19, 8.254, 2.298], [0.8, 5.515, 4.974], [0.389, 1.635, 9.67], [7.29, 9.681, 4.997], [8.142, 2.71, 10.44], [3.896, 7.732, 9.854], [10.051, 0.318, 4.112], [0.034, 3.147, 3.189], [0.391, 10.503, 7.206], [4.579, 2.221, 7.091], [1.641, 6.926, 2.407], [7.178, 3.495, 7.644]], "Sr": [[0.959, 5.463, 10.174], [7.349, 6.658, 9.788], [2.41, 0.584, 1.773], [1.686, 8.476, 5.206], [9.734, 9.153, 1.039], [5.922, 0.326, 9.748], [3.267, 3.706, 3.957], [6.613, 2.459, 2.94], [3.999, 5.577, 7.157]], "Ta": [[8.809, 5.672, 7.057], [6.49, 6.335, 4.147]], "Ti": [[4.276, 5.318, 1.164], [3.76, 9.562, 7.182]]}}, "structure_relaxed_by_dft": {"cubic_cell_side_angstrom": 10.557, "positions_angstrom": {"O": [[8.679, 6.617, 1.318], [7.334, 2.608, 9.023], [1.695, 2.638, 9.54], [0.178, 0.292, 5.6], [2.598, 5.597, 2.082], [8.602, 10.087, 4.224], [7.355, 4.994, 2.941], [1.867, 9.921, 7.357], [4.161, 3.076, 8.421], [3.696, 8.483, 0.773], [0.4, 10.099, 3.089], [5.152, 6.961, 2.472], [4.683, 9.642, 2.844], [6.683, 8.268, 4.524], [2.356, 5.584, 5.449], [7.492, 9.808, 6.646], [3.919, 1.572, 0.05], [7.913, 9.288, 9.336], [3.337, 4.3, 10.442], [0.581, 0.389, 0.043], [8.635, 3.727, 6.91], [6.186, 0.305, 4.616], [3.63, 10.177, 5.237], [7.87, 4.254, 0.485], [9.55, 5.699, 8.8], [3.603, 2.661, 5.944], [0.039, 1.229, 8.104], [5.21, 5.469, 4.944], [6.122, 2.75, 6.725], [5.016, 4.114, 2.009], [7.887, 5.988, 5.326], [9.747, 2.648, 10.144], [4.312, 1.53, 3.327], [5.008, 6.549, 10.288], [9.919, 9.282, 7.528], [9.644, 1.882, 3.663], [10.461, 6.088, 6.167], [4.75, 0.664, 7.54], [7.532, 1.613, 0.844], [3.774, 7.991, 6.574], [4.487, 8.947, 8.951], [0.861, 7.369, 1.165], [1.399, 2.644, 2.52], [9.768, 4.188, 2.223], [6.834, 5.065, 7.938], [0.415, 4.009, 4.525], [2.709, 7.984, 3.061], [2.681, 6.927, 9.211], [8.028, 7.431, 7.515], [0.665, 6.555, 3.721]], "Si": [[8.328, 8.989, 7.808], [3.322, 2.802, 9.803], [8.49, 5.11, 1.777], [4.616, 0.174, 4.111], [4.162, 8.224, 2.316], [0.848, 5.492, 4.998], [0.389, 1.646, 9.648], [7.248, 9.69, 5.039], [8.153, 2.737, 10.449], [3.897, 7.717, 9.858], [10.027, 0.331, 4.116], [0.055, 3.145, 3.178], [0.365, 10.517, 7.19], [4.587, 2.211, 7.063], [1.639, 6.865, 2.434], [7.2, 3.507, 7.647]], "Sr": [[0.992, 5.429, 10.139], [7.371, 6.65, 9.805], [2.393, 0.597, 1.731], [1.721, 8.461, 5.22], [9.799, 9.111, 0.995], [5.933, 0.38, 9.719], [3.26, 3.703, 3.917], [6.615, 2.454, 2.944], [4.069, 5.603, 7.176]], "Ta": [[8.833, 5.666, 7.095], [6.539, 6.333, 4.137]], "Ti": [[4.243, 5.335, 1.136], [3.716, 9.583, 7.228]]}}, "run_times": ["a learned potential's quench at 7 K/ps in LAMMPS, 4 melts to a run, 4 runs (398 to 400 atoms): 2,957 to 3,375 s each on 4 vCPUs (AMD EPYC).", "a learned potential's quench of 6 small cells in LAMMPS (79 atoms): 182 s on 4 vCPUs (AMD EPYC).", "r²SCAN relaxation, 6 runs (79 to 82 atoms): 48 to 111 s each on 16 vCPUs (AMD EPYC, Intel Xeon).", "r²SCAN single point, 6 runs (79 to 82 atoms): 6 to 14 s each on 16 vCPUs (AMD EPYC, Intel Xeon).", "HSE06 single point, 6 runs (79 to 82 atoms): 13 to 31 s each on 16 vCPUs (AMD EPYC, Intel Xeon)."]}